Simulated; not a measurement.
{"formula": "Zr3Rh4Ge2Si2", "space_group": "Immm", "property": "plasma frequency and Fermi velocity", "method": {"name": "r²SCAN", "program": "The DFT code and BoltzTraP2 26.3.1", "known_error": "In our tests on 28 metals, its plasma frequencies missed the measured ones by 13% in the median and were mostly too high, most of all in the magnets Fe and FeSn, at 1.7 and 2.6 times the measured."}, "notes": ["BoltzTraP2 interpolated the bands from 560 irreducible k-points. The sums over the Fermi surface are at 300 K, without spin–orbit coupling. The plasma frequency is Drude's, unscreened. All electrons are taken to have one mean free path λ, which isn't calculated. Correlations that make electrons heavier are left out."], "values": {"plasma_frequency_eV": 3.12, "rms_fermi_velocity_1e5_m_per_s": 3.51, "resistivity_times_mean_free_path_1e-16_ohm_m2": 20.5, "lowest_plasma_frequency_eV": 2.35, "highest_plasma_frequency_eV": 4.15, "resistivity_times_mean_free_path_along_best_axis_1e-16_ohm_m2": 12.9, "resistivity_times_mean_free_path_along_worst_axis_1e-16_ohm_m2": 29.1}, "structure": {"cell": {"a": 3.847, "b": 6.877, "c": 13.298}, "sites": [["Zr", "2a", 0, 0, 0], ["Zr", "4j", 0.5, 0, 0.3744], ["Rh", "8l", 0, 0.2976, 0.3231], ["Ge", "4h", 0, 0.1973, 0.5], ["Si", "4i", 0, 0, 0.2161]], "relaxed_in": "r²SCAN", "starting_structure": "a guess, made by putting other elements into another crystal's structure, and relaxing or resizing it with learned potentials"}, "ground_state": {"method": "r²SCAN", "program": "dft", "energy_above_hull_meV_per_atom": 0, "magnetic_order": "none"}, "notes_on_the_results": {"notes": ["The plasma frequency is 4.15 eV along a, 2.55 along c and 2.35 along b, with a root mean square of 3.12. On their own k-mesh, these sums have 0.48 states per eV and atom at the Fermi level.", "The resistivity times λ is 12.9 × 10⁻¹⁶ Ω m² along a, 28.6 along b and 29.1 along c, with a harmonic mean of 20.5."]}, "run_times": {"this_property": ["r²SCAN single point with band energies, 5 runs (11 atoms, 240 k-points): from 11 s (bands at 77 k-points) to 22 s (bands at 320 k-points) on 16 vCPUs (AMD EPYC), summing to 82 s.", "BoltzTraP2, band interpolation and Boltzmann transport, 3 runs (11 atoms, 5 bands): from 3 s (77 irreducible k-points) to 4 s (560 irreducible k-points) on 4 vCPUs (AMD EPYC), summing to 10 s.", "Together these used 23 vCPU-minutes."]}}